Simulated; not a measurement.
{"reaction": "Pt(CH3)2(CO) + NH3 → PtH(CH3)2(NH2)(CO)", "what": "Oxidative addition in the gas: the metal inserts into the N–H bond of NH3.", "about": "One reaction of two uncharged molecules in the gas. The first is a precursor for atomic layer or chemical vapour deposition, a fragment of one or the product of its earlier exchanges, and the other a co-reactant, etchant, by-product or radical that it may meet. Such reactions run where doses overlap, and are only analogues of those on a surface. The reaction was listed by rule, so the same pair may react faster in another way, and its molecules may never have been made. Each is taken as a monomer, though some, such as BH3 and many of Al's, dimerise. Formulas show which atoms are joined, and no multiple bonds.", "method": {"program": "PySCF 2.15.1, in Gaussian basis sets with density fitting. Elements beyond Kr have scalar-relativistic core potentials, and lighter ones no relativity.", "search": "The learned potential OrbMol-v2 searched each molecule's shapes, conformers and spins. It sought the path from random guesses with the bonds half made, and by drawing the free molecules together, and followed each saddle down on both sides. Isomers of one complex are taken to interconvert freely.", "structures": "The lowest few forms of each molecule and the lowest path's saddles were relaxed in ωB97X-D3(BJ), in def2-TZVP with def2-SVP on C and H. So were that path's intermediates, and the reactants' complex and the deepest one where the potential binds them by over 34 kJ/mol, in one whole spin. That functional also gave the harmonic vibrations (by finite differences), the dipoles, the Mayer bond orders and the Hirshfeld charges, whose free atoms are spherical, spin-restricted Hartree–Fock ones.", "energies": "Single points on those structures in def2-TZVPD, with no counterpoise correction. ωB97M-V is the main method, and each molecule has the spin that is lowest in it. Open shells are unrestricted, and so is a singlet saddle, pair's complex or molecule with a partly filled d shell, where ωB97X-D3(BJ) finds that lower. Those states were tested for stability only in that functional, from which the others start. The d⁰ molecules of Cr, Ru and Os were tested too, unless a doubt says otherwise, but are taken as open shells only where all four functionals prefer that by 8 kJ/mol or more, since exact exchange favours it. Other singlet molecules are restricted and untested. r²SCAN has no exact exchange, and usually puts barriers too low. Spin–orbit coupling is left out, but for the levels of free O, OH and halogen atoms, which are from separate first-order PBE0 runs in our DFT code.", "CCSD(T)": "On restricted Hartree–Fock orbitals with a frozen core, in def2-TZVPP, plus MP2's change on going to def2-QZVPP. It isn't extrapolated to a complete basis. Transition metals' outer s and p shells, and the d shells of Ga to Br and In to I, are correlated in these valence bases with no counterpoise correction, which overbinds their saddles and complexes (by up to 26 kJ/mol, or 39%, in a few tests in MP2).", "thermal_terms": "Ideal gases at 1 bar, of rigid rotors with unscaled harmonic vibrations, each in one conformer. The entropy of modes under about 100 cm⁻¹ is damped by Grimme's formula. All the methods share these terms.", "rates": "Transition-state theory from the free reactants over each saddle, with Eckart's tunnelling. That is in series with their meeting, as hard spheres 5 Å across, and with the products' parting, by detailed balance with such a meeting (or for a single product, with its falling apart at kT/h). They're forward rates, in the limit of high pressure, with any complex in a steady state. An error of 10 kJ/mol changes one eightfold at 300 °C. The shared entropies' error can be tenfold too, and isn't in the spread."}, "known_errors": ["Against measurements on small molecules, ωB97M-V missed three of our five marks. Its reaction enthalpies are off by 7 kJ/mol on average (8%) in 27 cases with no transition metal, which passed, and by 20 (24%) in 14 with one, which missed. Its 16 rates of abstraction are off threefold on average, which passed. Its 12 other rates are off twentyfold, and their changes between like cases by 106%, which missed. The worst are its only two of transition metals: Ti(NMe2)4 with NH3 is ten million times too slow, for no known reason, and Fe(CO)4 with H2, which changes spin, 20,000 times too fast. Its 20 activation energies are off by 7 kJ/mol (42%), which missed. In that order CCSD(T), which lacks that Ti case, is off by 6%, 16%, elevenfold, eightfold and 21%. Four more cases have no calculated rate. Nearly all the rates are of silanes and germanes, and none is of Mo, W, Ru, Rh or Ir, nor of an exchange between centres, a silylation, an addition to an oxo or a transfer of O.", "In 47 random cases with a rate, most of them small, a separate search from other random starts gave one over ten times higher in 1 (2%), by 300,000 times, and over ten times lower in 2.", "DFT refines only the potential's lowest saddle for a stage, unless that fails. "], "molecules": {"Pt(CH3)2(CO)": {"spin": "singlet", "charges_e": ["Pt +0.26"], "dipole_D": 0.63, "symmetry_number": 1}, "NH3": {"spin": "singlet", "reacting_bonds": ["N–H 1.01 Å, order 1.00"], "charges_e": ["N -0.33"], "dipole_D": 1.7, "symmetry_number": 3}, "PtH(CH3)2(NH2)(CO)": {"spin": "singlet", "reacting_bonds": ["Pt–N 1.97 Å, order 0.92", "Pt–H 1.54 Å, order 0.84"], "charges_e": ["Pt +0.41"], "dipole_D": 1.15, "symmetry_number": 1}}, "the_parted_bond_in_the_product": "N–H 3.35 Å, order 0.07", "reaction_enthalpy_at_298_K_kJ_mol": {"ωB97M-V": 47.6, "PW6B95-D3(BJ)": 58.7, "PBE0-D3(BJ)": 46.7, "r²SCAN-D4": 31.9, "CCSD(T)": 33.4, "range": "26.8 kJ/mol, 61% of their mean size", "signs": "agree"}, "of_which_zero_point_kJ_mol": 6.6, "reaction_entropy_at_298_K_J_mol_K": -154.6, "ωB97M-V_reaction_free_energy_at_1_bar_kJ_mol": {"100 °C": 105.3, "200 °C": 120.6, "300 °C": 135.6, "400 °C": 150.4}, "paths": [{"whole_spin": "singlet", "tries": 192, "path": "The lowest found. A lower one may exist.", "stages": [{"saddle_between": "the reactants' complex and the product, by descents on the potential, whose saddle is like this one", "imaginary_mode_cm-1": "594i", "enthalpy_over_the_free_reactants_at_298_K_kJ_mol": {"ωB97M-V": 95.6, "PW6B95-D3(BJ)": 104.9, "PBE0-D3(BJ)": 92.9, "r²SCAN-D4": 77.9, "CCSD(T)": 83.3, "range": "27.0 kJ/mol, 30% of their mean size", "signs": "agree"}, "of_which_zero_point_kJ_mol": -0.8, "entropy_at_298_K_J_mol_K": -156.3, "parting": ["N–H 1.89 Å, order 0.23"], "forming": ["Pt–N 2.06 Å, order 0.72", "Pt–H 1.53 Å, order 0.82"], "other_bonds_between_the_two": ["C–N 4.14 Å, order 0.12"], "charge_on_the_first_reactants_atoms_e": 0.14, "structure_Å": "Pt 0.00 0.00 0.00; C 1.25 1.61 0.47; H 2.25 1.18 0.71; H 0.93 2.20 1.33; H 1.39 2.28 -0.39; C 0.70 0.22 -1.92; H 0.31 -0.57 -2.59; H 0.43 1.20 -2.34; H 1.80 0.15 -1.90; C -0.61 -0.07 1.88; O -0.95 -0.04 2.96; N -0.96 -1.74 -0.57; H -1.42 0.10 -0.58; H -1.16 -1.80 -1.56; H -1.81 -2.00 -0.08"}], "lowest_complexes_found": [{"what": "the reactants' complex", "enthalpy_over_the_free_reactants_at_298_K_kJ_mol": {"ωB97M-V": -111.2, "PW6B95-D3(BJ)": -101.3, "PBE0-D3(BJ)": -110.5, "r²SCAN-D4": -109.1, "range": "9.9 kJ/mol, 9% of their mean size", "signs": "agree"}, "entropy_at_298_K_J_mol_K": -149.0, "parting": ["N–H 1.02 Å, order 0.97"], "forming": ["Pt–N 2.20 Å, order 0.38", "Pt–H 2.69 Å, order 0.00"], "charge_on_the_first_reactants_atoms_e": -0.23}]}], "rates": {"°C": [100, 200, 300, 400], "log10_rate_constant_cm3_per_molecule_and_s": {"ωB97M-V": [-27.8, -24.8, -22.8, -21.3], "PW6B95-D3(BJ)": [-29.1, -25.8, -23.6, -22.0], "PBE0-D3(BJ)": [-27.4, -24.5, -22.5, -21.1], "r²SCAN-D4": [-25.3, -22.8, -21.1, -19.9], "CCSD(T)": [-26.1, -23.4, -21.6, -20.3], "range": [3.8, 3.0, 2.5, 2.1]}, "ωB97M-V_log10_chance_per_collision": [-18.6, -15.6, -13.6, -12.2], "ωB97M-V_limited_at_300_°C_by": "a saddle", "ωB97M-V_tunnelling_factor_at_the_highest_saddle": [1.3, 1.2, 1.1, 1.1]}, "doubts": ["A single product has to lose its energy in collisions, so at a reactor's low pressure the rate can be far lower, or the product may fall apart in another way.", "Some of these results are doubtful; see the notes after them."], "notes_on_the_results": {"doubts": ["In ωB97X-D3(BJ) PtH(CH3)2(NH2)(CO) has a singlet form at least 94 kJ/mol lower, in which a new C–H bond has formed, so it may not last.", "The product's values are for its lowest isomer, whose new ligands are 145° apart. The path may end in a higher isomer that has them side by side, and no way between the two was sought."]}, "run_times": ["search over shapes, conformers and spins, with the learned potential OrbMol-v2, 3 runs (4 to 15 atoms): 12 to 97 s each on 4 vCPUs (AMD EPYC).", "ωB97X-D3(BJ) relaxations and vibrations, and single points in four functionals, in PySCF, 2 runs (11 to 15 atoms): 239 to 1,057 s each on 8 vCPUs (Intel Xeon).", "ωB97X-D3(BJ) relaxations and vibrations, and single points in four functionals, in PySCF (4 atoms): 16 s on 4 vCPUs (AMD EPYC).", "search for a reaction's path, with the learned potential OrbMol-v2, 3 runs (15 atoms): 368 to 424 s each on 16 vCPUs (AMD EPYC).", "ωB97X-D3(BJ) saddle search and vibrations, and single points in four functionals, in PySCF (15 atoms): 434 s on 8 vCPUs (AMD EPYC).", "ωB97X-D3(BJ) relaxation of a complex, its vibrations, and single points in four functionals, in PySCF (15 atoms): 487 s on 8 vCPUs (AMD EPYC).", "CCSD(T) in a triple-zeta basis, and MP2 in that and a quadruple-zeta one, in PySCF, 3 runs (11 to 15 atoms): 671 to 2,489 s each on 16 vCPUs (AMD EPYC, Intel Xeon).", "CCSD(T) in a triple-zeta basis, and MP2 in that and a quadruple-zeta one, in PySCF (4 atoms): 8 s on 4 vCPUs (AMD EPYC)."]}